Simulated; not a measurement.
{"material": "Pm-3m Ba₃SnO(100) on Cmc2₁ K₂Se₃(010)", "family": "metals on semiconductors and insulators", "design": {"substrate": "K2Se3", "film": "Ba3SnO", "fit": 1}, "method": "One abrupt interface between two stoichiometric slabs in vacuum, at 0 K, with the film strained to the substrate. Indices are on the axes of each space group's standard setting. Each crystal was relaxed beforehand in r²SCAN+rVV10 in VASP. The learned potential PET-MAD ranked its faces and endings, and with D3 chose the arrangement, and but for magnetic metals and some other magnets set the film's thinning and inner displacements and each slab's far face, which DFT holds as they are. r²SCAN+rVV10 in our DFT code (PAW, 480 eV, dipole correction) relaxed up to 6 Å on each side of the interface, and the same atoms of each slab alone, for up to three pairs of endings. The values are those of the pair with the highest work of separation less the cost of its two cuts, which is the potential's less what the bare slabs gain in DFT. Band edges are those of the unstrained bulk crystals in HSE06, plus any spin–orbit shift from r²SCAN in VASP, lined up by the atoms' potentials in each slab's middle, and followed to the interface along any field there.", "check_against_measurements": {"summary": "The barriers were compared with published measurements on 249 pairs, whatever face was measured and with a pair's two barriers related by its measured gap, and were 0.45 eV off for electrons and 0.53 for holes (root mean square), with the largest misses on wide gaps. Their differences between two substrates under one metal beat predicting none, though for electrons only narrowly without the gaps of over 5 eV, but those between two metals on one substrate didn't: they were 0.44 eV off against 0.38, though 70% of those measured at 0.2 eV or more had the right sign. The works were compared with those of 62 pairs, mostly from liquid drops on ceramics or glass and then raised by 28% (the median by which the solid metals' calculated surface energies exceed their liquids' measured surface tensions), and were 0.76 J/m² too high on average, most of all on nitrides, SiC and diamond, and their differences were worse than predicting none (1.04 against 0.54 J/m²). The dipole is unchecked. Where two metals' barriers were calculated to differ by 0.65 eV or more, the measured difference was typically a third of that, so a ranking of metals is the calculation's, and may not hold in real contacts. The 25 electron barriers that were calculated at 0.6 eV or less, with 1.5 eV or more for holes, were 0.5 eV too low on average. About a fifth of the library was added after this comparison: most of its magnets, ordered alloys and semimetals, every crystal of over 24 atoms, and those with Pr, Nd or a noble gas. Eleven electron barriers with those metals, seven of them Cr's, were then 0.77 eV off, or 0.43 without Cr on BN, which was 2.2 eV too low. Three more were stopped unfinished.", "properties": {"electron barrier": {"bar": "missed, with an error in a change of substrate of 0.63 eV, against a bar of 0.40 and 1.31 for predicting no change", "least_change_taken_as_resolved": "0.65 eV"}, "hole barrier": {"bar": "missed, with an error in a change of substrate of 0.80 eV, against a bar of 0.40 and 1.71 for predicting no change", "least_change_taken_as_resolved": "0.8 eV"}}, "failed": {"a barrier's change between two metals on one substrate": "an error of 0.44 eV, against a bar of 0.40 and 0.38 for predicting no change", "work of separation": "an error in a change of 1.04 J/m², against a bar of 0.45 and 0.54 for predicting no change"}}, "known_limit": "Against measurements of liquid metals on crystals with a gap, this method's works of separation did worse than predicting no change. They are those of ideal, clean faces, and can be many times the measured ones, above all on diamond, SiC and nitrides.", "warnings": ["Nothing tests how far the two crystals would react in time, or whether this interface could be grown. Other faces, endings or oxygen contents can give very different values."], "caution": "Some of these results are doubtful; see the notes after them.", "substrate": {"formula": "K2Se3", "space_group": "Cmc2_1", "lattice_lengths_A": [7.626, 10.361, 7.578], "face": "(010)", "cells_in_the_ending": 1, "outer_planes_before_relaxing": "Se, Se₂ at 0.5 Å, K₂ at 1.2 Å", "on_the_relaxed_bare_face": "each element's outermost atom lies at a depth of 0.0 Å for Se and 1.1 Å for K", "hse06_gap_eV": 1.48, "r2scan_rvv10_gap_without_spin_orbit_coupling_eV": 0.92, "spin_orbit_coupling_included": true, "bare_ionisation_energy_eV": 5.32, "bare_electron_affinity_eV": 3.84}, "film": {"formula": "Ba3SnO", "space_group": "Pm-3m", "lattice_lengths_A": [5.438, 5.438, 5.438], "face": "(100)", "cells_in_the_ending": 1, "outer_planes_before_relaxing": "Ba₂O, BaSn at 2.7 Å", "on_the_relaxed_bare_face": "each element's outermost atom lies at a depth of 0.0 Å for Ba, 0.2 Å for O and 2.7 Å for Sn", "note": "The lattice lengths are the unstrained crystal's, and the bare levels the strained film's.", "bare_work_function_eV": 2.64}, "fit": "2 cells of Ba₃SnO(100) on 1 of K₂Se₃(010), with [01-1] along [001], in 57.8 Å² and 80 atoms; the film is strained by −0.8% and −1.5% in the plane and +1.0% along its normal", "values": {"electron_barrier_eV": 0.77, "hole_barrier_eV": 0.72, "work_of_separation_J_per_m2": 2.1, "shortest_distance_across_A": 3.03, "interface_dipole_eV": -1.97}, "standard_errors": {}, "definitions": {"electron_barrier_eV": "The substrate's conduction edge less the Fermi level.", "hole_barrier_eV": "The Fermi level less the substrate's valence edge.", "work_of_separation_J_per_m2": "The energy to part the interface into two relaxed slabs, with the film still strained.", "shortest_distance_across_A": "The shortest distance between an atom of the substrate and one of the film.", "interface_dipole_eV": "How far joining raises the film's levels against the substrate's, from where a common vacuum level puts them."}, "search": ["the learned potential PET-MAD, with D3's dispersion, relaxed 32 placings of 4 pairs of endings, and has a work of separation of 1.91 J/m² for this one", "K₂Se₃ ends, before relaxing and in one cell of its face, in Se, Se₂ at 0.5 Å, K₂ at 1.2 Å", "Ba₃SnO ends, before relaxing and in one cell of its face, in Ba₂O, BaSn at 2.7 Å"], "other_endings": ["in the same DFT with Ba₃SnO ending in BaSn, Ba₂O at 2.7 Å, which ranks 0.60 J/m² behind: electron barrier 0.22 eV, hole barrier 1.26 eV, dipole −1.02 eV and work of separation 1.49 J/m², with a bare work function of 3.04 eV for Ba₃SnO and Sn–Se nearest across (its joined cell's furthest atom, of Se, moved 3.11 Å; less sure, for charge in r²SCAN's own bands, states deep in a bare slab's gap, a rearranged joined cell and the start of a reaction or of mixing)"], "bonding": "shortest distance across 3.03 Å (Ba–Se, the film's atom first); contacts within 1.17 times their covalent radii and 0.7 Å of both atoms' shortest: Ba–Se 17.3 per nm² at 3.03–3.51 Å", "structure": {"cell_A": [[7.578, 0.0, 0.0], [0.0, 7.626, 0.0], [0.0, 0.0, 56.0]], "symbols": "Se Se Se K K K K Se Se Se Se Se Se K K K K Se Se Se Se Se Se K K K K Se Se Se Se Se Se K K K K Se Se Se Se Se Se K K K K Se Se Se Ba Sn Ba Ba O Ba Sn Ba Ba O Ba Sn Ba Ba O Ba Sn Ba Ba O Ba Sn Ba Ba O Ba Sn Ba Ba O", "substrate_atoms": 50, "positions_from_the_learned_potential_A": [[5.35, 3.83, 7.34], [6.55, 5.75, 8.0], [6.53, 1.88, 7.98], [1.6, 3.81, 8.39], [4.04, 7.63, 8.78], [0.03, 0.01, 10.55], [5.51, 3.81, 10.58], [2.67, 1.94, 11.12], [2.66, 5.69, 11.11], [1.28, 3.81, 11.67], [5.04, 0.0, 12.55], [6.44, 1.87, 13.08], [6.44, 5.76, 13.08], [1.68, 7.63, 13.7], [3.81, 3.81, 13.87], [0.02, 3.81, 15.59], [5.47, 0.0, 15.76], [2.66, 5.76, 16.38], [2.66, 1.87, 16.38], [1.25, 0.0, 16.91], [5.04, 3.81, 17.73], [6.44, 5.68, 18.26], [6.44, 1.95, 18.26], [1.68, 3.81, 18.88], [3.81, 0.0, 19.05], [0.02, 7.63, 20.77], [5.47, 3.81, 20.94], [2.66, 1.95, 21.56], [2.66, 5.68, 21.56], [1.25, 3.81, 22.09], [5.04, 0.0, 22.91], [6.44, 1.87, 23.44], [6.44, 5.76, 23.44], [1.68, 7.63, 24.06], [3.81, 3.81, 24.23], [0.02, 3.81, 25.95], [5.47, 0.0, 26.12], [2.66, 5.76, 26.74], [2.66, 1.87, 26.74], [1.27, 7.63, 27.34], [4.94, 3.79, 28.04], [6.37, 5.67, 28.54], [6.4, 1.95, 28.64], [1.55, 3.79, 29.09], [3.91, 0.07, 29.4], [0.26, 7.47, 30.78], [5.32, 3.89, 31.21], [2.32, 2.44, 32.02], [5.19, 7.2, 32.68], [0.79, 4.3, 32.26], [5.22, 3.46, 48.66], [5.22, 7.27, 48.19], [7.12, 5.37, 45.73], [3.32, 5.37, 45.73], [5.21, 3.46, 45.88], [5.22, 3.46, 43.0], [5.22, 7.27, 43.0], [7.12, 5.37, 40.25], [3.32, 5.37, 40.25], [5.22, 3.46, 40.25], [5.22, 3.44, 37.42], [5.22, 7.26, 37.63], [6.94, 5.62, 34.93], [3.16, 5.14, 34.37], [5.22, 3.45, 34.85], [1.43, 7.27, 48.66], [1.43, 3.46, 48.19], [3.33, 1.55, 45.73], [7.11, 1.55, 45.73], [1.43, 7.27, 45.88], [1.43, 7.27, 43.0], [1.43, 3.46, 43.0], [3.33, 1.55, 40.25], [7.11, 1.55, 40.25], [1.43, 7.27, 40.25], [1.43, 7.3, 37.46], [1.43, 3.46, 37.42], [3.53, 1.3, 34.84], [7.32, 1.79, 34.34], [1.39, 7.32, 34.93]], "relaxed_positions_A": [[5.35, 3.83, 7.34], [6.55, 5.75, 8.0], [6.53, 1.88, 7.98], [1.6, 3.81, 8.39], [4.04, 7.63, 8.78], [0.03, 0.01, 10.55], [5.51, 3.81, 10.58], [2.67, 1.94, 11.12], [2.66, 5.69, 11.11], [1.28, 3.81, 11.67], [5.04, 0.0, 12.55], [6.44, 1.87, 13.08], [6.44, 5.76, 13.08], [1.68, 7.63, 13.7], [3.81, 3.81, 13.87], [0.02, 3.81, 15.59], [5.47, 0.0, 15.76], [2.66, 5.76, 16.38], [2.66, 1.87, 16.38], [1.25, 0.0, 16.91], [5.04, 3.81, 17.73], [6.44, 5.68, 18.26], [6.44, 1.95, 18.26], [1.68, 3.81, 18.88], [3.81, 0.0, 19.05], [0.02, 7.63, 20.77], [5.47, 3.81, 20.94], [2.66, 1.95, 21.56], [2.66, 5.68, 21.56], [1.25, 3.81, 22.09], [5.04, 0.0, 22.91], [6.44, 1.87, 23.44], [6.44, 5.76, 23.44], [1.68, 7.63, 24.06], [3.81, 3.81, 24.23], [0.02, 3.81, 25.95], [5.47, 0.0, 26.12], [2.66, 5.76, 26.74], [2.66, 1.87, 26.74], [1.25, 7.62, 27.23], [4.95, 3.72, 28.03], [6.38, 5.56, 28.52], [6.46, 1.92, 28.49], [1.67, 3.62, 29.43], [3.94, 0.01, 29.38], [0.29, 7.37, 30.6], [5.59, 3.52, 31.21], [2.59, 1.5, 31.81], [5.84, 8.1, 32.89], [1.07, 4.85, 32.42], [5.37, 4.22, 48.81], [5.37, 8.04, 48.34], [7.27, 6.13, 45.88], [3.48, 6.13, 45.88], [5.37, 4.22, 46.03], [5.37, 4.23, 43.15], [5.37, 8.04, 43.15], [7.27, 6.13, 40.4], [3.47, 6.13, 40.4], [5.37, 4.23, 40.4], [5.26, 4.27, 37.42], [5.41, 8.05, 37.9], [7.17, 6.08, 34.85], [3.31, 6.41, 33.9], [5.16, 4.46, 34.94], [1.58, 8.04, 48.81], [1.58, 4.22, 48.34], [3.48, 2.32, 45.88], [7.26, 2.32, 45.88], [1.58, 8.04, 46.03], [1.58, 8.04, 43.15], [1.58, 4.23, 43.15], [3.48, 2.32, 40.4], [7.26, 2.32, 40.4], [1.58, 8.04, 40.4], [1.68, 8.04, 37.53], [1.55, 4.2, 37.83], [3.92, 2.33, 34.58], [8.05, 2.2, 34.06], [1.77, 7.98, 35.15]], "largest_force_eV_per_A": 0.047}, "notes_on_the_results": {"warnings": ["The slab of K₂Se₃ carries a field, by which its levels are put 0.28 eV higher at the interface than in its middle. The values are less sure for that.", "Alone, the slab of K₂Se₃ has states deep in its gap, as a face that isn't fully reconstructed does. Its bare levels, the dipole and the work may therefore be far from a real surface's, and so may the line-up where the crystals hardly bond.", "Ba₃SnO has few states at its Fermi level, which its faces, strain or doping can therefore move, and it's calculated without spin–orbit coupling.", "The joined cell has rearranged, moving an atom of Se in K₂Se₃ by 4.1 Å, and another search could end elsewhere.", "The crystals have begun to react or mix, and the values include that. These atoms have lost at least half of their shortest bonds to their own crystal, and are bonded to the other: 3 Se of K₂Se₃ (from Se to Ba) and 1 Ba of Ba₃SnO (from O to Se)."]}, "run_times": ["structure search with the learned potential PET-MAD and D3 (80 atoms): 167 s on 16 vCPUs (AMD EPYC).", "r²SCAN+rVV10 potentials and edges of a bulk crystal in our DFT code (10 atoms): 14 s on 16 vCPUs (AMD EPYC).", "HSE06 band edges of a bulk crystal in our DFT code (10 atoms): 18 s on 16 vCPUs (AMD EPYC).", "r²SCAN+rVV10 relaxation of a slab in our DFT code, 3 runs (50 to 80 atoms): 121 to 1,446 s each on 16 vCPUs (Intel Xeon).", "r²SCAN+rVV10 single point of a slab in our DFT code (80 atoms): 264 s on 60 vCPUs (AMD EPYC).", "r²SCAN+rVV10 single point of a slab in our DFT code (50 atoms): 257 s on 16 vCPUs (Intel Xeon).", "r²SCAN+rVV10 relaxation of a slab in our DFT code, 3 runs (30 to 80 atoms): 85 to 1,060 s each on 16 vCPUs (Intel Xeon).", "r²SCAN+rVV10 single point of a slab in our DFT code, 2 runs (30 atoms): 337 to 381 s each on 16 vCPUs (Intel Xeon).", "r²SCAN+rVV10 single point of a slab in our DFT code (80 atoms): 1,491 s on 60 vCPUs (Intel Xeon)."]}